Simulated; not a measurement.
{"reaction": "MoO2(CH3O)Br + CH3OH → MoO2(CH3O)2 + HBr", "what": "Protolysis in the gas: the CH3O of CH3OH takes the place of Br on Mo, and that leaves with its H.", "about": "One reaction of two uncharged molecules in the gas. The first is a precursor for atomic layer or chemical vapour deposition, a fragment of one or the product of its earlier exchanges, and the other a co-reactant, etchant, by-product or radical that it may meet. Such reactions run where doses overlap, and are only analogues of those on a surface. The reaction was listed by rule, so the same pair may react faster in another way, and its molecules may never have been made. Each is taken as a monomer, though some, such as BH3 and many of Al's, dimerise. Formulas show which atoms are joined, and no multiple bonds.", "method": {"program": "PySCF 2.15.1, in Gaussian basis sets with density fitting. Elements beyond Kr have scalar-relativistic core potentials, and lighter ones no relativity.", "search": "The learned potential OrbMol-v2 searched each molecule's shapes, conformers and spins. It sought the path from random guesses with the bonds half made, and by drawing the free molecules together, and followed each saddle down on both sides. Isomers of one complex are taken to interconvert freely.", "structures": "The lowest few forms of each molecule and the lowest path's saddles were relaxed in ωB97X-D3(BJ), in def2-TZVP with def2-SVP on C and H. So were that path's intermediates, and the reactants' complex and the deepest one where the potential binds them by over 34 kJ/mol, in one whole spin. That functional also gave the harmonic vibrations (by finite differences), the dipoles, the Mayer bond orders and the Hirshfeld charges, whose free atoms are spherical, spin-restricted Hartree–Fock ones.", "energies": "Single points on those structures in def2-TZVPD, with no counterpoise correction. ωB97M-V is the main method, and each molecule has the spin that is lowest in it. Open shells are unrestricted, and so is a singlet saddle, pair's complex or molecule with a partly filled d shell, where ωB97X-D3(BJ) finds that lower. Those states were tested for stability only in that functional, from which the others start. The d⁰ molecules of Cr, Ru and Os were tested too, unless a doubt says otherwise, but are taken as open shells only where all four functionals prefer that by 8 kJ/mol or more, since exact exchange favours it. Other singlet molecules are restricted and untested. r²SCAN has no exact exchange, and usually puts barriers too low. Spin–orbit coupling is left out, but for the levels of free O, OH and halogen atoms, which are from separate first-order PBE0 runs in our DFT code.", "CCSD(T)": "On restricted Hartree–Fock orbitals with a frozen core, in def2-TZVPP, plus MP2's change on going to def2-QZVPP. It isn't extrapolated to a complete basis. Transition metals' outer s and p shells, and the d shells of Ga to Br and In to I, are correlated in these valence bases with no counterpoise correction, which overbinds their saddles and complexes (by up to 26 kJ/mol, or 39%, in a few tests in MP2).", "thermal_terms": "Ideal gases at 1 bar, of rigid rotors with unscaled harmonic vibrations, each in one conformer. The entropy of modes under about 100 cm⁻¹ is damped by Grimme's formula. All the methods share these terms.", "rates": "Transition-state theory from the free reactants over each saddle, with Eckart's tunnelling. That is in series with their meeting, as hard spheres 5 Å across, and with the products' parting, by detailed balance with such a meeting (or for a single product, with its falling apart at kT/h). They're forward rates, in the limit of high pressure, with any complex in a steady state. An error of 10 kJ/mol changes one eightfold at 300 °C. The shared entropies' error can be tenfold too, and isn't in the spread."}, "known_errors": ["Against measurements on small molecules, ωB97M-V missed three of our five marks. Its reaction enthalpies are off by 7 kJ/mol on average (8%) in 27 cases with no transition metal, which passed, and by 20 (24%) in 14 with one, which missed. Its 16 rates of abstraction are off threefold on average, which passed. Its 12 other rates are off twentyfold, and their changes between like cases by 106%, which missed. The worst are its only two of transition metals: Ti(NMe2)4 with NH3 is ten million times too slow, for no known reason, and Fe(CO)4 with H2, which changes spin, 20,000 times too fast. Its 20 activation energies are off by 7 kJ/mol (42%), which missed. In that order CCSD(T), which lacks that Ti case, is off by 6%, 16%, elevenfold, eightfold and 21%. Four more cases have no calculated rate. Nearly all the rates are of silanes and germanes, and none is of Mo, W, Ru, Rh or Ir, nor of an exchange between centres, a silylation, an addition to an oxo or a transfer of O.", "In 47 random cases with a rate, most of them small, a separate search from other random starts gave one over ten times higher in 1 (2%), by 300,000 times, and over ten times lower in 2.", "DFT refines only the potential's lowest saddle for a stage, unless that fails. "], "molecules": {"MoO2(CH3O)Br": {"spin": "singlet", "reacting_bonds": ["Mo–Br 2.41 Å, order 0.97"], "charges_e": ["Mo +0.91"], "dipole_D": 3.6, "symmetry_number": 1}, "CH3OH": {"spin": "singlet", "reacting_bonds": ["H–O 0.96 Å, order 0.98"], "dipole_D": 1.78, "symmetry_number": 1}, "MoO2(CH3O)2": {"spin": "singlet", "reacting_bonds": ["Mo–O 1.85 Å, order 0.89"], "charges_e": ["Mo +1.00"], "dipole_D": 3.34, "symmetry_number": 2}, "HBr": {"spin": "singlet", "reacting_bonds": ["H–Br 1.42 Å, order 0.99"], "dipole_D": 0.95, "symmetry_number": 1}}, "reaction_enthalpy_at_298_K_kJ_mol": {"ωB97M-V": 18.5, "PW6B95-D3(BJ)": 22.7, "PBE0-D3(BJ)": 23.8, "r²SCAN-D4": 17.7, "CCSD(T)": 25.3, "range": "7.6 kJ/mol, 35% of their mean size", "signs": "agree"}, "of_which_zero_point_kJ_mol": -11.3, "reaction_entropy_at_298_K_J_mol_K": -20.2, "ωB97M-V_reaction_free_energy_at_1_bar_kJ_mol": {"100 °C": 26.5, "200 °C": 29.2, "300 °C": 31.8, "400 °C": 34.4}, "paths": [{"whole_spin": "singlet", "tries": 160, "path": "The lowest found. A lower one may exist.", "stages": [{"imaginary_mode_cm-1": "572i", "enthalpy_over_the_free_reactants_at_298_K_kJ_mol": {"ωB97M-V": 24.4, "PW6B95-D3(BJ)": 28.8, "PBE0-D3(BJ)": 21.3, "r²SCAN-D4": 11.9, "CCSD(T)": 24.2, "range": "16.9 kJ/mol, 76% of their mean size", "signs": "agree"}, "of_which_zero_point_kJ_mol": -10.1, "entropy_at_298_K_J_mol_K": -171.6, "parting": ["Mo–Br 3.14 Å, order 0.31", "H–O 1.31 Å, order 0.29"], "forming": ["Mo–O 1.97 Å, order 0.61", "H–Br 1.60 Å, order 0.64"], "charge_on_the_first_reactants_atoms_e": -0.06, "structure_Å": "Mo 0.00 0.00 0.00; Br -2.94 -1.03 0.38; C -0.57 -2.17 -1.98; H -1.66 -2.21 -2.13; H -0.05 -2.43 -2.92; H -0.29 -2.88 -1.19; O -0.20 -0.84 -1.62; O 1.30 1.04 -0.17; O 0.41 -1.08 1.20; C -1.24 2.53 1.27; H -0.32 3.03 0.93; H -2.11 3.16 1.03; H -1.20 2.35 2.35; O -1.37 1.29 0.57; H -2.36 0.44 0.65"}], "lowest_complexes_found": [{"what": "the reactants' complex", "enthalpy_over_the_free_reactants_at_298_K_kJ_mol": {"ωB97M-V": -46.0, "PW6B95-D3(BJ)": -41.1, "PBE0-D3(BJ)": -41.1, "r²SCAN-D4": -47.5, "range": "6.4 kJ/mol, 15% of their mean size", "signs": "agree"}, "entropy_at_298_K_J_mol_K": -173.8, "parting": ["Mo–Br 2.50 Å, order 0.86", "H–O 0.97 Å, order 0.94"], "forming": ["Mo–O 2.29 Å, order 0.30", "H–Br 2.67 Å, order 0.00"], "charge_on_the_first_reactants_atoms_e": -0.19}]}], "rates": {"°C": [100, 200, 300, 400], "log10_rate_constant_cm3_per_molecule_and_s": {"ωB97M-V": [-18.8, -18.0, -17.4, -17.0], "PW6B95-D3(BJ)": [-19.4, -18.4, -17.8, -17.3], "PBE0-D3(BJ)": [-18.4, -17.6, -17.1, -16.7], "r²SCAN-D4": [-17.1, -16.6, -16.3, -16.0], "CCSD(T)": [-18.8, -17.9, -17.4, -16.9], "range": [2.3, 1.8, 1.5, 1.3]}, "ωB97M-V_log10_chance_per_collision": [-9.4, -8.6, -8.1, -7.7], "ωB97M-V_limited_at_300_°C_by": "a saddle", "ωB97M-V_tunnelling_factor_at_the_highest_saddle": [1.3, 1.2, 1.1, 1.1]}, "run_times": ["search over shapes, conformers and spins, with the learned potential OrbMol-v2, 4 runs (2 to 13 atoms): 12 to 50 s each on 4 vCPUs (AMD EPYC, Intel Xeon).", "ωB97X-D3(BJ) relaxations and vibrations, and single points in four functionals, in PySCF, 2 runs (9 to 13 atoms): 387 to 776 s each on 8 vCPUs (AMD EPYC).", "ωB97X-D3(BJ) relaxations and vibrations, and single points in four functionals, in PySCF, 2 runs (2 to 6 atoms): 10 to 31 s each on 4 vCPUs (AMD EPYC).", "search for a reaction's path, with the learned potential OrbMol-v2, 2 runs (15 atoms): 355 to 398 s each on 16 vCPUs (AMD EPYC).", "ωB97X-D3(BJ) saddle search and vibrations, and single points in four functionals, in PySCF (15 atoms): 1,043 s on 8 vCPUs (AMD EPYC).", "ωB97X-D3(BJ) relaxation of a complex, its vibrations, and single points in four functionals, in PySCF (15 atoms): 1,282 s on 8 vCPUs (AMD EPYC).", "CCSD(T) in a triple-zeta basis, and MP2 in that and a quadruple-zeta one, in PySCF (15 atoms): 3,353 s on 32 vCPUs (AMD EPYC).", "CCSD(T) in a triple-zeta basis, and MP2 in that and a quadruple-zeta one, in PySCF, 2 runs (9 to 13 atoms): 1,071 to 1,403 s each on 16 vCPUs (AMD EPYC).", "CCSD(T) in a triple-zeta basis, and MP2 in that and a quadruple-zeta one, in PySCF, 2 runs (2 to 6 atoms): 6 to 21 s each on 4 vCPUs (AMD EPYC)."]}